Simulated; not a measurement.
{"formula": "La10Os2Br15", "space_group": "P-1", "property": "orbital make-up of the electronic states", "method": {"name": "r²SCAN+rVV10, with Löwdin's projections of the states", "program": "our DFT code", "known_error": "In our tests on 61 crystals, our DFT code and VASP agreed within 0.05 eV on a centre and 1 point on a share nine times in ten, but another choice of orbitals often changes a share by 10 to 60% of itself, and typically moves a centre by 0.1 eV, or by 0.3 for an early metal's d and 0.7 for a metal's p."}, "notes": ["Our DFT code projects the states on free atoms' orbitals, made orthogonal by Löwdin's method, and our own script averages over energy, so counts and shares are approximate.", "A shell's centre is the mean energy of the middle 80% of its filled states, over all its element's atoms, and its marks are the means around their 10% and 90% points. Its count includes its share of the bonds, so a formally empty shell has one too.", "Energies are from the valence-band top, and states are counted down to −12 eV, or −17 for La 5d and Br 4p. A shell may have gaps between its marks, so its centre is a mean and needn't be a level. Weight in a distant band can pull a mark far out, and the centre too.", "The shares of the highest filled and the lowest empty state are means over any states that are degenerate with them. Those within 0.3 eV can differ, since a flatter band nearby can outweigh that state.", "The rest of the states lies in shells that aren't named, such as most elements' outer s, or in no orbital, as between the atoms. Most metals' empty p shells aren't projected on, so their neighbours' counts and shares take in part of that weight.", "The d shell of La is wide enough to take in part of the neighbours' states, so its weight in the filled states can be too high.", "The f shell of La is empty in the free atom, so its count is mixed in from other states, and its weight in the filled states depends much on the projection.", "r²SCAN puts the empty f levels of La too low, so their share of the lowest empty states can be too high.", "These states are calculated without spin–orbit coupling, which would split Br 4p and Os 5d.", "The remaining notes are on the crystal's structure and ground state.", "r²SCAN+rVV10 can choose the wrong magnetic order, or give one to a crystal that really has none."], "caution": "The crystal's structure or ground state is in some doubt; see the notes after the results.", "values": {"filled_shells": {"La 5d": {"electrons_per_atom": 1.9, "centre_eV": -3.24, "lower_mark_eV": -6.8, "upper_mark_eV": -0.3}, "La 4f": {"electrons_per_atom": 0.2, "centre_eV": -2.86, "lower_mark_eV": -5.2, "upper_mark_eV": -0.4}, "Os 5d": {"electrons_per_atom": 6.9, "centre_eV": -2.4, "lower_mark_eV": -3.0, "upper_mark_eV": -1.9}, "Br 4p": {"electrons_per_atom": 5.3, "centre_eV": -5.14, "lower_mark_eV": -6.0, "upper_mark_eV": -4.4}}, "shares_within_0.3_eV_of_the_valence_band_top_percent": {"La 5d": 72, "La 4f": 6, "Br 4p": 5, "Os 5d": 1, "the rest": 16}, "shares_within_0.3_eV_of_the_conduction_band_bottom_percent": {"La 5d": 72, "La 4f": 9, "Br 4p": 5, "Os 5d": 2, "the rest": 12}, "shares_of_the_highest_filled_state_percent": {"La 5d": 70, "La 4f": 7, "Br 4p": 6, "the rest": 16}, "shares_of_the_lowest_empty_state_percent": {"La 5d": 72, "La 4f": 8, "Br 4p": 5, "Os 5d": 1, "the rest": 14}, "other_spins_edge_below_the_valence_band_top_eV": 0.13, "other_spins_edge_above_the_conduction_band_bottom_eV": 0.1, "top_and_bottom_have_opposite_spins": false}, "structure": {"cell": {"a": 9.605, "b": 10.7, "c": 11.176, "alpha": 90.32, "beta": 114.1, "gamma": 111.61}, "sites": [["La", "2i", 0.1805, 0.5806, 0.7212], ["La", "2i", 0.2498, 0.9093, 0.946], ["La", "2i", 0.328, 0.2538, 0.1832], ["La", "2i", 0.4036, 0.9517, 0.6608], ["La", "2i", 0.4725, 0.2975, 0.8945], ["Os", "2i", 0.4643, 0.8227, 0.8808], ["Br", "1a", 0, 0, 0], ["Br", "2i", 0.077, 0.3561, 0.2276], ["Br", "2i", 0.1086, 0.6991, 0.4691], ["Br", "2i", 0.1638, 0.0554, 0.6997], ["Br", "2i", 0.242, 0.4118, 0.9488], ["Br", "2i", 0.2991, 0.767, 0.1943], ["Br", "2i", 0.3562, 0.1109, 0.4172], ["Br", "2i", 0.3986, 0.4672, 0.6578]], "relaxed_in": "r²SCAN+rVV10", "starting_structure": "a guess, made by putting other elements into another crystal's structure, and relaxing or resizing it with learned potentials"}, "ground_state": {"method": "r²SCAN+rVV10", "program": "our DFT code", "energy_above_hull_meV_per_atom": 10, "magnetic_order": "ferromagnetic", "kind_of_order_is_decided_in_this_method": false}, "notes_on_the_results": {"notes": ["The remaining notes are on the crystal's structure and ground state.", "The magnetic order is undecided, since the lowest states are too close to rank with confidence.", "In r²SCAN+rVV10, a gap as narrow as this crystal's is often half the real one, or less."]}, "run_times": {"this_property": ["Our DFT code, r²SCAN+rVV10 single point with density of states (27 atoms, 36 k-points, 252-point k-mesh for the density of states, spin-polarised): 14 min on 16 vCPUs (Intel Xeon)."]}}